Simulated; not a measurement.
{"property": "segregation of a dopant, solute or vacancy to a planar fault", "host": "AlSb", "host_structure": "zinc-blende", "fault": "intrinsic stacking fault on (1 1 1)", "guest": "Cd on a site of Al, at a charge of −1", "series": ["Guests on sites of Al at the intrinsic stacking fault on (1 1 1) in zinc-blende AlSb"], "definition": "A segregation energy is that of the cell with the guest at a site, less that with it at the reference, 13.8 Å from the fault's middle. A negative one means that the fault binds the guest. The cell has a uniform background of opposite charge, and no free carriers. The record is for this charge alone, which needn't be the stable one. The fault is polar: in r²SCAN an electron's potential energy steps by +0.005 eV across it, as the height rises towards the cation face. So a negative guest lies 0.005 eV higher anywhere above the fault, until free carriers screen the step. Its energies are shifted to count from the crystal on the other side, with the repeated cell's own field taken out. Every method takes r²SCAN's step, so they agree more than they otherwise would. ", "method": "r²SCAN in VASP 6.6.1, with plane waves and PAW, in a fixed periodic cell of 192 sites, in which the faults lie 29 Å apart and the guest 15.1 Å from its images. The learned potential PET-MAD, which knows no charge, relaxed 20 starts, with the guest or its neighbours pushed off each site. r²SCAN relaxed every atom, from each ideal site, shaken and without symmetry. It took the PAW files Sb_GW, Al and Cd, and our own optimiser moved the atoms. Any Bader charges are critic2's, on VASP's grid, and any moments are within the PAW spheres. The plane waves had a cutoff of 350 eV, with Gaussian smearing of 0.01 eV, and energies are taken to zero width. The k-mesh was 2×2×1, shifted off Γ. Each final structure was run with and without spin, unless it had closed shells and a gap of over 0.4 eV, and the lower state kept. HSE06 and PBEsol repeated the main sites as single points on r²SCAN's structures, at 350 and 350 eV. The structures were scaled by 0.998 for PBEsol, which brings the pure host to that functional's own volume. HSE06 began from r²SCAN's spin, at the one k-point (¼, ¼, ¼) and with a coarser grid for the orbitals, and its energies add r²SCAN's change from those to its own mesh and grid. There is no spin–orbit coupling, and no vibration or temperature. Neighbours are listed out to 3.26 Å, or to 1.22 times the nearest one's distance if that is more. The clean fault's and the perfect crystal's values are from smaller cells, with their own meshes and cutoffs. VASP's warning BRMIX is harmless where it comes from starting a charged cell with neutral atoms' densities.", "known_errors": "No segregation energy has been checked against a measurement. Wider or longer cells moved ten guests' energies by 0.003 eV (3%) on average, and at most by 0.019. A search with about three times the starts, and harder shakes, changed one of 32 cases drawn at random by over 0.01 eV: an interstitial H, by 0.08. None of those guests had a lone pair. Any checks and tests that are quoted were made in another program, our DFT code, on like cells. On 33 cases in semiconductors, the two programs' segregation energies differed on average by 0.005 eV (2%) in r²SCAN and 0.004 (2%) in HSE06, and at most by 0.04 of 1.5 eV.", "segregation_energy_on_the_site_nearest_the_fault's_middle_eV": {"r2SCAN": -0.016, "HSE06": -0.017, "PBEsol": -0.007}, "agreement": "A method is within 0.01 of zero, so the sign is unsure. They span 0.01, or 75% of their mean size.", "sites": [{"height_ang": 0.45, "segregation_energy_eV": {"r2SCAN": -0.016, "HSE06": -0.017, "PBEsol": -0.007}, "r2SCAN": {"without_the_guest": {"stacking": "hexagonal", "neighbours_ang": "3 Sb at 2.679, 1 Sb at 2.688"}, "neighbours_ang": "4 Sb at 2.782", "move_off_the_site_ang": 0.01, "bader_charge_e": 0.3, "gap_on_a_mesh_that_misses_the_band_edges_eV": 1.48}}, {"height_ang": -3.14, "segregation_energy_eV": {"r2SCAN": -0.014, "HSE06": -0.016, "PBEsol": -0.011}, "r2SCAN": {"without_the_guest": {"stacking": "hexagonal", "neighbours_ang": "3 Sb at 2.678, 1 Sb at 2.688"}, "neighbours_ang": "3 Sb at 2.774, 1 Sb at 2.787", "move_off_the_site_ang": 0.01, "bader_charge_e": 0.3, "gap_on_a_mesh_that_misses_the_band_edges_eV": 1.49}}, {"height_ang": 4.03, "segregation_energy_eV": {"r2SCAN": 0.004}, "r2SCAN": {"without_the_guest": {"stacking": "cubic", "neighbours_ang": "4 Sb at 2.676"}, "neighbours_ang": "1 Sb at 2.771, 3 Sb at 2.779", "move_off_the_site_ang": 0.01, "bader_charge_e": 0.3, "gap_on_a_mesh_that_misses_the_band_edges_eV": 1.49}}, {"height_ang": 11.17, "segregation_energy_eV": {"r2SCAN": 0.006}, "r2SCAN": {"without_the_guest": {"stacking": "cubic", "neighbours_ang": "4 Sb at 2.676"}, "neighbours_ang": "3 Sb at 2.772, 1 Sb at 2.777", "move_off_the_site_ang": 0.0, "bader_charge_e": 0.3, "gap_on_a_mesh_that_misses_the_band_edges_eV": 1.49}}, {"height_ang": -13.85, "role": "the reference", "stands_at_eV": 0.0, "r2SCAN": {"without_the_guest": {"stacking": "cubic", "neighbours_ang": "4 Sb at 2.676"}, "neighbours_ang": "4 Sb at 2.773", "move_off_the_site_ang": 0.01, "bader_charge_e": 0.3, "gap_on_a_mesh_that_misses_the_band_edges_eV": 1.49}}], "clean_fault_r2SCAN": {"energy_mJ_per_m2": 29.4, "expansion_along_the_normal_ang": 0.032, "volume_for_each_site_ang3": 29.55}, "perfect_crystal_r2SCAN": {"space_group": "F-43m (216)", "unstrained_cell_to_which_the_indices_refer": {"a_ang": 6.181, "b_ang": 6.181, "c_ang": 6.181, "alpha": 90.0, "beta": 90.0, "gamma": 90.0}, "bulk_modulus_at_fixed_shape_and_sites_GPa": 56, "unstrained_gap_on_its_own_denser_mesh_eV": 1.49}, "structures_r2SCAN": {"about": "The atoms are those nearest the guest, in Å from it, with z along the fault's normal.", "cell_ang": [[13.112, -7.57, 0.0], [0.0, 15.14, 0.0], [0.0, 0.0, 28.58]], "at_a_height_of_0.45_ang": ["Cd 0.000 0.000 0.000", "Sb 2.264 -1.309 -0.946", "Sb -0.003 2.616 -0.946", "Sb -2.267 -1.308 -0.945", "Sb -0.003 0.000 2.783", "Al 4.382 -0.028 -0.031", "Al 2.165 3.811 -0.031", "Al 2.213 -3.784 -0.031", "Al 2.173 -1.257 3.597", "Al -2.172 3.810 -0.031", "Al -0.003 2.512 3.597", "Al -2.220 -3.783 -0.031", "Al -4.388 -0.028 -0.031", "Al -2.179 -1.256 3.596", "Al 2.203 -1.274 -3.595", "Al -0.003 2.548 -3.594", "Al -2.209 -1.274 -3.594", "Sb -0.003 0.000 -4.464"], "at_the_reference": ["Cd 0.000 0.000 0.000", "Sb -2.260 1.305 -0.931", "Sb 2.264 1.304 -0.930", "Sb 0.003 -2.612 -0.930", "Sb 0.003 -0.002 2.774", "Al -2.172 -1.258 3.587", "Al 0.003 2.510 3.587", "Al 2.178 -1.257 3.587", "Al -4.381 0.024 -0.026", "Al -2.210 3.782 -0.026", "Al 2.217 3.782 -0.026", "Al -2.167 -3.811 -0.026", "Al 4.386 0.024 -0.026", "Al 2.173 -3.810 -0.026", "Al -2.210 1.276 -3.570", "Al 2.216 1.276 -3.569", "Al 0.003 -2.557 -3.569"]}, "run_times": ["r²SCAN relaxation of the perfect crystal, in VASP (2 atoms): 139 s on 16 vCPUs (AMD EPYC).", "r²SCAN relaxation of a fault, with single points of it and of the perfect crystal, in VASP, 2 runs (16 to 28 atoms): 606 to 911 s each on 32 vCPUs (AMD EPYC, Intel Xeon).", "a search of a guest's sites and forms on the learned potential PET-MAD (192 atoms): 59 s on 16 vCPUs (Intel Xeon).", "r²SCAN runs of the wide cell without a guest, in VASP, 2 runs (192 atoms): 1,518 to 4,555 s each on 32 vCPUs (AMD EPYC).", "r²SCAN relaxation and single point of a guest at one site, in VASP, 5 runs (192 atoms): 2,268 to 11,855 s each on 32 vCPUs (AMD EPYC, Intel Xeon).", "HSE06 single points on r²SCAN's structures, in VASP, 3 runs (192 atoms): 2,035 to 2,482 s each on 32 vCPUs (AMD EPYC).", "PBEsol search for the perfect crystal's volume, in VASP (2 atoms): 26 s on 16 vCPUs (AMD EPYC).", "PBEsol single points on r²SCAN's structures, in VASP, 3 runs (192 atoms): 368 to 706 s each on 32 vCPUs (AMD EPYC)."]}